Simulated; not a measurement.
{"material": "Fm-3m Pt(111) on P-3m1 SrMg₂As₂(0001)", "family": "metals on semiconductors and insulators", "design": {"substrate": "SrMg2As2", "film": "Pt", "fit": 1}, "method": "One abrupt interface between two stoichiometric slabs in vacuum, at 0 K, with the film strained to the substrate. Indices are on the axes of each space group's standard setting. Each crystal was relaxed beforehand in r²SCAN+rVV10 in VASP. The learned potential PET-MAD ranked its faces and endings, and with D3 chose the arrangement, and but for magnetic metals and some other magnets set the film's thinning and inner displacements and each slab's far face, which DFT holds as they are. r²SCAN+rVV10 in our DFT code (PAW, 480 eV, dipole correction) relaxed up to 6 Å on each side of the interface, and the same atoms of each slab alone, for up to three pairs of endings. The values are those of the pair with the highest work of separation less the cost of its two cuts, which is the potential's less what the bare slabs gain in DFT. Band edges are those of the unstrained bulk crystals in HSE06, plus any spin–orbit shift from r²SCAN in VASP, lined up by the atoms' potentials in each slab's middle, and followed to the interface along any field there.", "check_against_measurements": {"summary": "The barriers were compared with published measurements on 249 pairs, whatever face was measured and with a pair's two barriers related by its measured gap, and were 0.45 eV off for electrons and 0.53 for holes (root mean square), with the largest misses on wide gaps. Their differences between two substrates under one metal beat predicting none, though for electrons only narrowly without the gaps of over 5 eV, but those between two metals on one substrate didn't: they were 0.44 eV off against 0.38, though 70% of those measured at 0.2 eV or more had the right sign. The works were compared with those of 62 pairs, mostly from liquid drops on ceramics or glass and then raised by 28% (the median by which the solid metals' calculated surface energies exceed their liquids' measured surface tensions), and were 0.76 J/m² too high on average, most of all on nitrides, SiC and diamond, and their differences were worse than predicting none (1.04 against 0.54 J/m²). The dipole is unchecked. Where two metals' barriers were calculated to differ by 0.65 eV or more, the measured difference was typically a third of that, so a ranking of metals is the calculation's, and may not hold in real contacts. The 25 electron barriers that were calculated at 0.6 eV or less, with 1.5 eV or more for holes, were 0.5 eV too low on average. About a fifth of the library was added after this comparison: most of its magnets, ordered alloys and semimetals, every crystal of over 24 atoms, and those with Pr, Nd or a noble gas. Eleven electron barriers with those metals, seven of them Cr's, were then 0.77 eV off, or 0.43 without Cr on BN, which was 2.2 eV too low. Three more were stopped unfinished.", "properties": {"electron barrier": {"bar": "missed, with an error in a change of substrate of 0.63 eV, against a bar of 0.40 and 1.31 for predicting no change", "least_change_taken_as_resolved": "0.65 eV"}, "hole barrier": {"bar": "missed, with an error in a change of substrate of 0.80 eV, against a bar of 0.40 and 1.71 for predicting no change", "least_change_taken_as_resolved": "0.8 eV"}}, "failed": {"a barrier's change between two metals on one substrate": "an error of 0.44 eV, against a bar of 0.40 and 0.38 for predicting no change", "work of separation": "an error in a change of 1.04 J/m², against a bar of 0.45 and 0.54 for predicting no change"}}, "known_limit": "Against measurements of liquid metals on crystals with a gap, this method's works of separation did worse than predicting no change. They are those of ideal, clean faces, and can be many times the measured ones, above all on diamond, SiC and nitrides.", "warnings": ["Nothing tests how far the two crystals would react in time, or whether this interface could be grown. Other faces, endings or oxygen contents can give very different values."], "substrate": {"formula": "SrMg2As2", "space_group": "P-3m1", "lattice_lengths_A": [4.402, 4.402, 7.389], "face": "(0001)", "cells_in_the_ending": 1, "outer_planes_before_relaxing": "Mg, As at 0.8 Å, Sr at 2.7 Å", "on_the_relaxed_bare_face": "each element's outermost atom lies at a depth of 0.0 Å for Mg, 0.6 Å for As and 2.6 Å for Sr", "hse06_gap_eV": 1.86, "r2scan_rvv10_gap_without_spin_orbit_coupling_eV": 1.7, "spin_orbit_coupling_included": true, "bare_ionisation_energy_eV": 4.18, "bare_electron_affinity_eV": 2.32}, "film": {"formula": "Pt", "space_group": "Fm-3m", "lattice_lengths_A": [3.935, 3.935, 3.935], "face": "(111)", "cells_in_the_ending": 1, "outer_planes_before_relaxing": "Pt, Pt at 2.3 Å", "note": "The lattice lengths are the unstrained crystal's, and the bare levels the strained film's.", "bare_work_function_eV": 5.73}, "fit": "7 cells of Pt(111) on 3 of SrMg₂As₂(0001), with [2-31] along [1-100], in 50.3 Å² and 87 atoms; the film is strained by +3.6% and +3.6% in the plane and −4.1% along its normal", "values": {"electron_barrier_eV": 0.95, "hole_barrier_eV": 0.91, "work_of_separation_J_per_m2": 2.22, "shortest_distance_across_A": 2.51, "interface_dipole_eV": 2.46}, "standard_errors": {}, "definitions": {"electron_barrier_eV": "The substrate's conduction edge less the Fermi level.", "hole_barrier_eV": "The Fermi level less the substrate's valence edge.", "work_of_separation_J_per_m2": "The energy to part the interface into two relaxed slabs, with the film still strained.", "shortest_distance_across_A": "The shortest distance between an atom of the substrate and one of the film.", "interface_dipole_eV": "How far joining raises the film's levels against the substrate's, from where a common vacuum level puts them."}, "search": ["the learned potential PET-MAD, with D3's dispersion, relaxed 32 placings, and has a work of separation of 2.24 J/m² for this one", "SrMg₂As₂ ends, before relaxing and in one cell of its face, in Mg, As at 0.8 Å, Sr at 2.7 Å"], "other_endings": [], "bonding": "shortest distance across 2.51 Å (Pt–Mg, the film's atom first); contacts within 1.17 times their covalent radii and 0.7 Å of both atoms' shortest: Pt–Mg 17.9 per nm² at 2.51–3.01 Å, Pt–As 6.0 per nm² at 2.59 Å", "structure": {"cell_A": [[0.0, 7.624, 0.0], [-6.603, -3.812, 0.0], [0.0, 0.0, 46.08]], "symbols": "Mg As Sr As Mg Mg As Sr As Mg Mg As Sr As Mg Mg As Sr As Mg Mg As Sr As Mg Mg As Sr As Mg Mg As Sr As Mg Mg As Sr As Mg Mg As Sr As Mg Pt Pt Pt Pt Pt Pt Pt Pt Pt Pt Pt Pt Pt Pt Pt Pt Pt Pt Pt Pt Pt Pt Pt Pt Pt Pt Pt Pt Pt Pt Pt Pt Pt Pt Pt Pt Pt Pt Pt Pt Pt Pt", "substrate_atoms": 45, "positions_from_the_learned_potential_A": [[-2.21, 1.27, 6.6], [-4.4, 2.54, 7.19], [-4.4, 0.0, 9.2], [-2.2, 1.27, 11.12], [-4.4, 2.54, 11.93], [-2.2, 1.27, 13.82], [-4.4, 2.54, 14.63], [-4.4, 0.0, 16.57], [-2.2, 1.27, 18.51], [-4.4, 2.54, 19.31], [-2.2, 1.27, 21.21], [-4.4, 2.54, 22.03], [-4.4, -0.0, 23.95], [-2.16, 1.28, 25.86], [-4.44, 2.48, 26.53], [-4.41, -2.54, 6.6], [-0.0, 2.54, 7.19], [-6.6, -3.81, 9.2], [-4.4, -2.54, 11.12], [-6.6, -1.27, 11.93], [-4.4, -2.54, 13.82], [-6.6, -1.27, 14.63], [0.0, 0.0, 16.57], [-4.4, -2.54, 18.51], [-6.6, -1.27, 19.31], [-4.4, -2.54, 21.21], [-0.0, 2.55, 22.03], [-0.0, 0.0, 23.9], [-4.41, 5.04, 25.87], [-6.54, -1.27, 26.54], [-0.0, 5.09, 6.6], [-2.2, -1.27, 7.19], [-2.2, 3.82, 9.2], [-6.6, 1.27, 11.12], [-2.2, 6.35, 11.93], [-6.6, 1.27, 13.82], [-2.2, 6.35, 14.63], [-2.2, 3.81, 16.57], [-6.6, 1.27, 18.51], [-2.2, 6.35, 19.31], [-6.6, 1.27, 21.21], [-2.21, 6.35, 22.03], [-2.21, 3.81, 23.96], [-0.03, 5.11, 25.83], [-2.21, -1.22, 26.53], [-3.83, 4.34, 39.48], [-5.08, 3.25, 37.29], [-2.56, 5.43, 35.14], [-3.86, 4.37, 32.99], [-5.12, 3.31, 30.7], [-5.24, -2.88, 28.28], [-1.0, 4.89, 39.48], [-2.25, 3.8, 37.29], [-6.33, 2.17, 35.14], [-0.95, 4.91, 32.99], [-2.25, 3.81, 30.96], [-2.65, 5.37, 28.77], [-1.94, 2.16, 39.48], [-3.19, 1.08, 37.29], [-0.67, 3.26, 35.14], [-1.93, 2.13, 32.99], [-3.13, 0.96, 30.81], [-3.4, 2.66, 28.79], [-4.77, 1.62, 39.48], [-6.02, 0.53, 37.29], [-3.5, 2.71, 35.14], [-4.74, 1.65, 32.97], [-5.96, 0.63, 30.81], [-6.51, 2.1, 28.28], [-5.71, -1.1, 39.48], [-0.36, 1.62, 37.29], [-4.45, -0.01, 35.14], [-5.74, -1.09, 32.97], [-0.38, 1.56, 30.71], [-0.69, 3.37, 28.78], [-0.05, -0.02, 39.48], [-1.31, 6.52, 37.29], [-5.39, -2.74, 35.14], [-0.05, -0.01, 32.93], [-1.23, 6.54, 30.69], [-1.56, 0.72, 28.29], [-2.88, -0.56, 39.48], [-4.14, -1.65, 37.29], [-1.62, 0.53, 35.14], [-2.86, -0.59, 32.97], [-4.25, -1.64, 30.81], [-4.45, -0.01, 28.56]], "relaxed_positions_A": [[-2.21, 1.27, 6.6], [-4.4, 2.54, 7.19], [-4.4, 0.0, 9.2], [-2.2, 1.27, 11.12], [-4.4, 2.54, 11.93], [-2.2, 1.27, 13.82], [-4.4, 2.54, 14.63], [-4.4, 0.0, 16.57], [-2.2, 1.27, 18.51], [-4.4, 2.54, 19.31], [-2.2, 1.27, 21.21], [-4.4, 2.54, 22.02], [-4.4, -0.0, 23.95], [-2.19, 1.25, 25.86], [-4.43, 2.53, 26.53], [-4.41, -2.54, 6.6], [-0.0, 2.54, 7.19], [-6.6, -3.81, 9.2], [-4.4, -2.54, 11.12], [-6.6, -1.27, 11.93], [-4.4, -2.54, 13.82], [-6.6, -1.27, 14.63], [0.0, 0.0, 16.57], [-4.4, -2.54, 18.51], [-6.6, -1.27, 19.31], [-4.4, -2.54, 21.21], [-0.0, 2.55, 22.02], [-0.0, -0.0, 23.92], [-4.43, 5.07, 25.88], [-6.6, -1.29, 26.54], [-0.0, 5.09, 6.6], [-2.2, -1.27, 7.19], [-2.2, 3.82, 9.2], [-6.6, 1.27, 11.12], [-2.2, 6.35, 11.93], [-6.6, 1.27, 13.82], [-2.2, 6.35, 14.63], [-2.2, 3.81, 16.57], [-6.6, 1.27, 18.51], [-2.2, 6.35, 19.31], [-6.6, 1.27, 21.21], [-2.21, 6.35, 22.02], [-2.21, 3.81, 23.98], [-0.0, 5.1, 25.86], [-2.19, -1.25, 26.53], [-3.82, 4.35, 39.46], [-5.08, 3.26, 37.28], [-2.56, 5.44, 35.12], [-3.87, 4.36, 32.99], [-5.11, 3.3, 30.71], [-5.26, -2.82, 28.32], [-0.99, 4.89, 39.46], [-2.25, 3.8, 37.28], [-6.33, 2.17, 35.12], [-0.95, 4.94, 32.98], [-2.25, 3.81, 30.98], [-2.64, 5.38, 28.79], [-1.94, 2.17, 39.46], [-3.19, 1.08, 37.28], [-0.67, 3.26, 35.12], [-1.91, 2.12, 32.98], [-3.12, 0.96, 30.82], [-3.39, 2.67, 28.81], [-4.77, 1.62, 39.46], [-6.02, 0.54, 37.28], [-3.5, 2.71, 35.12], [-4.71, 1.66, 32.97], [-5.94, 0.65, 30.83], [-6.45, 2.11, 28.31], [-5.71, -1.1, 39.46], [-0.36, 1.62, 37.28], [-4.44, -0.01, 35.12], [-5.75, -1.08, 32.97], [-0.37, 1.57, 30.71], [-0.68, 3.37, 28.8], [-0.05, -0.01, 39.46], [-1.3, 6.53, 37.28], [-5.39, -2.73, 35.12], [-0.04, -0.01, 32.93], [-1.24, 6.54, 30.71], [-1.59, 0.69, 28.32], [-2.88, -0.56, 39.46], [-4.13, -1.64, 37.28], [-1.61, 0.54, 35.12], [-2.86, -0.61, 32.97], [-4.26, -1.64, 30.82], [-4.45, -0.01, 28.6]], "largest_force_eV_per_A": 0.013}, "run_times": ["structure search with the learned potential PET-MAD and D3 (87 atoms): 104 s on 16 vCPUs (AMD EPYC).", "r²SCAN+rVV10 potentials and edges of a bulk crystal in our DFT code (5 atoms): 5 s on 16 vCPUs (AMD EPYC).", "HSE06 band edges of a bulk crystal in our DFT code (5 atoms): 12 s on 16 vCPUs (AMD EPYC).", "r²SCAN+rVV10 relaxation of a slab in our DFT code, 3 runs (42 to 87 atoms): 61 to 902 s each on 16 vCPUs (Intel Xeon).", "r²SCAN+rVV10 single point of a slab in our DFT code, 3 runs (42 to 87 atoms): 90 to 691 s each on 16 vCPUs (Intel Xeon)."]}